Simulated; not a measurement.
{"formula": "Sr2TeSe5", "space_group": "P2_12_12", "property": "band gap", "method": {"name": "HSE06, without phonons or spin–orbit coupling, but for the values that name the coupling", "program": "dft", "known_error": "In our tests on 27 semiconductors to which it gave under 1 eV, HSE06 missed the measured gap by 0.2 eV on average."}, "notes": ["HSE06's band edges were sought on its k-mesh, at points where the ground state's bands lie at or near their edges, and where its own levels pointed to a narrower gap. So a place that symmetry doesn't fix is usually taken from those bands, and is only rough.", "The change that spin–orbit coupling makes to the gap is from HSE06 made self-consistent with it.", "In our tests on 16 gaps under 4 eV, HSE06 with the coupling was 0.2 eV narrower than measured on average, and it can be 1 eV narrower in an ionic crystal.", "Coordinates of k are in the reciprocal axes of the conventional cell."], "caution": "The crystal's structure or ground state is in some doubt; see the notes after the results.", "structure": {"cell": {"a": 12.695, "b": 16.472, "c": 4.144}, "sites": [["Sr", "4c", 0.1293, 0.1796, 0.4956], ["Sr", "4c", 0.2443, 0.9302, 0.4941], ["Te", "4c", 0.0538, 0.6232, 0.9918], ["Se", "2a", 0, 0, 0.3474], ["Se", "2b", 0, 0.5, 0.5427], ["Se", "4c", 0.0513, 0.8872, 0.0075], ["Se", "4c", 0.1022, 0.7292, 0.5403], ["Se", "4c", 0.1534, 0.3169, 0.9985], ["Se", "4c", 0.2446, 0.0698, 0.991]], "relaxed_in": "r²SCAN+rVV10", "starting_structure": "a guess, made by putting other elements into another crystal's structure, and relaxing or resizing it with learned potentials"}, "values": {"band_gap_eV": 0.34, "gap_type": "indirect", "valence_top_at": "near k = (0.28, 0, 0.48)", "conduction_bottom_at": "Γ", "least_direct_gap_eV": 0.57, "least_direct_gap_at": "Γ", "band_gap_with_spin_orbit_eV": 0.29, "least_direct_gap_with_spin_orbit_eV": 0.51}, "ground_state": {"method": "r²SCAN+rVV10", "program": "dft", "energy_above_hull_meV_per_atom": 0, "band_gap_eV": 0.11, "band_gap_with_spin_orbit_eV": 0.08, "magnetic_order": "none"}, "notes_on_the_results": {"notes": ["The coupling changes the ground state's gap by at most a third, and on average narrows its direct gaps by under a third of the least one, so the bands are taken not to be inverted by it.", "The remaining notes are on the crystal's structure and ground state.", "The ground state's band edges weren't searched for again with spin–orbit coupling, so its gap with that may be too wide."]}, "run_times": {"this_property": ["HSE06 single point with band energies, 4 runs (32 atoms): from 86 s (10 k-points, bands at 8 k-points) to 91 s (12 k-points, bands at 4 k-points) on 32 vCPUs (AMD EPYC), summing to 6.0 min.", "HSE06+SOC single point with band energies, 2 runs (32 atoms, 12 k-points): 39 min (bands at 1 k-point) and 81 min (bands at 4 k-points) on 8 vCPUs (Intel Xeon).", "Together these used 19 vCPU-hours."]}}